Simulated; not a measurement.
{"material": "Cmce BaSiN₂(010) on Cmcm Sr₂Ta₂O₇(010)", "family": "junctions of semiconductors and insulators", "design": {"substrate": "Sr2Ta2O7", "film": "BaSiN2", "fit": 1}, "method": "One abrupt interface between two stoichiometric slabs in vacuum, at 0 K, with the film strained to the substrate. Indices are on the axes of each space group's standard setting. Each crystal was relaxed beforehand in r²SCAN+rVV10 in VASP. The learned potential PET-MAD ranked its faces and endings, and with D3 chose the arrangement, and but for magnetic metals and some other magnets set the film's thinning and inner displacements and each slab's far face, which DFT holds as they are. r²SCAN+rVV10 in our DFT code (PAW, 480 eV, dipole correction) relaxed up to 6 Å on each side of the interface, and the same atoms of each slab alone, for up to three pairs of endings. The values are those of the pair with the highest work of separation less the cost of its two cuts, which is the potential's less what the bare slabs gain in DFT. Band edges are those of the unstrained bulk crystals in HSE06, plus any spin–orbit shift from r²SCAN in VASP, lined up by the atoms' potentials in each slab's middle, and followed to the interface along any field there.", "check_against_measurements": {"summary": "The valence offsets were compared with published measurements on 103 pairs, whatever face was measured, and the conduction offsets on 40, many of them derived from measured gaps. They were 0.91 and 0.93 eV off (root mean square). Half of the valence offsets were within 0.38 eV, but 19 missed by over 1 eV, and the worst by 3.9 eV. Sorted afterwards, those with a face that is said to be made neutral by a partly filled plane, or with a warning of a field, did no better than predicting no change, and those with a gap of over 6 eV were about 1.2 eV off. The work and the dipole are unchecked. About a fifth of the library was added after this comparison: most of its magnets, ordered alloys and semimetals, every crystal of over 24 atoms, and those with Pr, Nd or a noble gas.", "properties": {"valence offset": {"bar": "missed, with a mean error in a change of 0.92 eV, against a bar of 0.35 and 1.76 for predicting no change", "least_change_taken_as_resolved": "0.95 eV"}, "conduction offset": {"bar": "missed, with a mean error in a change of 0.70 eV, against a bar of 0.35 and 1.42 for predicting no change", "least_change_taken_as_resolved": "0.95 eV"}}}, "known_limit": "Our DFT code often warns that a k-mesh, which is shifted off Γ, lacks the crystal's symmetry. For 107 bulk crystals with that warning, the HSE06 gaps were within 0.1 eV of VASP's. Its effect on the slabs is untested.", "warnings": ["Nothing tests how far the two crystals would react in time, or whether this interface could be grown. Other faces, endings or oxygen contents can give very different values."], "caution": "Some of these results are doubtful; see the notes after them.", "substrate": {"formula": "Sr2Ta2O7", "space_group": "Cmcm", "lattice_lengths_A": [3.955, 27.185, 5.689], "face": "(010)", "cells_in_the_ending": 1, "outer_planes_before_relaxing": "SrO₂, TaO at 1.6 Å", "on_the_relaxed_bare_face": "each element's outermost atom lies at a depth of 0.0 Å for O, 0.3 Å for Sr and 1.2 Å for Ta", "hse06_gap_eV": 4.36, "r2scan_rvv10_gap_without_spin_orbit_coupling_eV": 3.43, "spin_orbit_coupling_included": true, "bare_ionisation_energy_eV": 7.41, "bare_electron_affinity_eV": 3.05}, "film": {"formula": "BaSiN2", "space_group": "Cmce", "lattice_lengths_A": [5.599, 11.371, 7.574], "face": "(010)", "cells_in_the_ending": 1, "outer_planes_before_relaxing": "Ba₂, N₄ at 0.7 Å, Si₂ at 1.3 Å, Si₂ at 2.4 Å", "on_the_relaxed_bare_face": "each element's outermost atom lies at a depth of 0.0 Å for Ba, 0.5 Å for N and 1.1 Å for Si", "note": "The lattice lengths are the unstrained crystal's, and the bare levels the strained film's.", "hse06_gap_eV": 4.14, "r2scan_rvv10_gap_without_spin_orbit_coupling_eV": 3.4, "spin_orbit_coupling_included": true, "bare_ionisation_energy_eV": 2.84, "bare_electron_affinity_eV": -1.3}, "fit": "1 cell of BaSiN₂(010) on 2 of Sr₂Ta₂O₇(010), with [100] along [001], in 45.0 Å² and 152 atoms; the film is strained by +4.4% and +1.6% in the plane and −2.4% along its normal", "values": {"valence_offset_eV": 3.28, "conduction_offset_eV": 3.06, "work_of_separation_J_per_m2": 0.89, "shortest_distance_across_A": 2.83, "interface_dipole_eV": -1.29, "alignment": "staggered (type II), with the lower conduction edge in Sr₂Ta₂O₇ and the higher valence edge in BaSiN₂"}, "standard_errors": {}, "definitions": {"valence_offset_eV": "The film's valence edge less the substrate's.", "conduction_offset_eV": "The film's conduction edge less the substrate's.", "work_of_separation_J_per_m2": "The energy to part the interface into two relaxed slabs, with the film still strained.", "shortest_distance_across_A": "The shortest distance between an atom of the substrate and one of the film.", "interface_dipole_eV": "How far joining raises the film's levels against the substrate's, from where a common vacuum level puts them."}, "search": ["the learned potential PET-MAD, with D3's dispersion, relaxed 32 placings, and has a work of separation of 0.95 J/m² for this one", "Sr₂Ta₂O₇ ends, before relaxing and in one cell of its face, in SrO₂, TaO at 1.6 Å", "BaSiN₂ ends, before relaxing and in one cell of its face, in Ba₂, N₄ at 0.7 Å, Si₂ at 1.3 Å, Si₂ at 2.4 Å"], "other_endings": [], "bonding": "shortest distance across 2.83 Å (Ba–O, the film's atom first); contacts within 1.17 times their covalent radii and 0.7 Å of both atoms' shortest: Ba–O 8.9 per nm² at 2.83–2.93 Å, N–Sr 4.4 per nm² at 2.86 Å, Si–Sr 2.2 per nm² at 3.04 Å, Ba–Sr 2.2 per nm² at 3.44 Å", "structure": {"cell_A": [[0.0, 5.689, 0.0], [-7.91, 0.0, 0.0], [0.0, 0.0, 60.48]], "symbols": "Sr O O Ta O O O Ta Sr O O O O Sr Ta O O O Ta O O Sr Sr O O Ta O O O Ta Sr O O O O Sr Ta O O O Ta O O Sr Sr O O Ta O O O Ta Sr O O O O Sr Ta O O O Ta O O Sr Sr O O Ta O O O Ta Sr O O O O Sr Ta O O O Ta O O Sr Ba Ba N N N N Si Si Si Si N N N N Ba Ba Ba Ba N N N N Si Si Si Si N N N N Ba Ba Ba Ba N N N N Si Si Si Si N N N N Ba Ba Ba Ba N N N N Si Si Si Si N N N N Ba Ba", "substrate_atoms": 88, "positions_from_the_learned_potential_A": [[-3.95, 4.26, 7.09], [-1.98, 2.86, 6.59], [-1.98, 5.66, 6.6], [-1.98, 1.42, 7.71], [-3.95, 1.42, 8.07], [-1.98, 2.82, 9.43], [-1.98, 0.03, 9.44], [-1.97, 4.27, 10.66], [-3.95, 1.42, 10.67], [-3.95, 4.27, 10.87], [-1.98, 2.84, 12.15], [-1.98, 0.0, 12.15], [-0.0, 1.42, 13.43], [-0.0, 4.27, 13.6], [-1.98, 1.42, 13.65], [-1.98, 2.89, 14.86], [-1.98, 5.64, 14.86], [-0.0, 4.27, 16.21], [-1.98, 4.27, 16.5], [-1.98, 2.91, 17.77], [-1.98, 5.63, 17.77], [-0.0, 1.42, 17.94], [-1.98, 4.27, 19.95], [-3.95, 2.78, 20.12], [-3.95, 0.06, 20.12], [-3.95, 1.42, 21.39], [-1.98, 1.42, 21.68], [-0.0, 2.8, 23.04], [-0.0, 0.05, 23.04], [-3.95, 4.27, 24.25], [-1.98, 1.42, 24.29], [-1.98, 4.27, 24.46], [-3.95, 2.84, 25.74], [-3.95, 0.0, 25.74], [-1.98, 1.42, 27.07], [-1.96, 4.27, 27.18], [-3.97, 1.42, 27.19], [-3.9, 2.87, 28.45], [-3.89, 5.66, 28.46], [-1.97, 4.26, 29.79], [-3.98, 4.27, 30.1], [-0.07, 2.8, 31.31], [-0.08, 0.05, 31.31], [-2.0, 1.42, 30.19], [-7.91, 4.26, 7.09], [-5.93, 2.86, 6.59], [-5.93, 5.66, 6.6], [-5.93, 1.42, 7.71], [-7.91, 1.42, 8.07], [-5.94, 2.82, 9.43], [-5.93, 0.03, 9.44], [-5.93, 4.27, 10.66], [-7.9, 1.42, 10.67], [-7.91, 4.27, 10.87], [-5.93, 2.84, 12.15], [-5.93, 0.0, 12.15], [-3.95, 1.42, 13.43], [-3.95, 4.27, 13.6], [-5.93, 1.42, 13.65], [-5.93, 2.89, 14.86], [-5.93, 5.64, 14.86], [-3.95, 4.27, 16.21], [-5.93, 4.27, 16.5], [-5.93, 2.91, 17.77], [-5.93, 5.63, 17.77], [-3.95, 1.42, 17.94], [-5.93, 4.27, 19.95], [0.0, 2.78, 20.12], [0.0, 0.06, 20.12], [0.0, 1.42, 21.39], [-5.93, 1.42, 21.68], [-3.95, 2.8, 23.04], [-3.95, 0.05, 23.04], [0.0, 4.27, 24.25], [-5.93, 1.42, 24.29], [-5.93, 4.27, 24.46], [0.0, 2.84, 25.74], [0.0, 0.0, 25.74], [-5.93, 1.42, 27.04], [-5.96, 4.27, 27.21], [-7.9, 1.42, 27.23], [-0.05, 2.87, 28.46], [-0.06, 5.66, 28.46], [-5.94, 4.27, 29.83], [-0.0, 4.27, 30.21], [-3.87, 2.86, 31.3], [-3.87, 5.67, 31.3], [-5.81, 1.42, 31.93], [-7.83, 4.25, 53.89], [-4.58, 1.41, 53.89], [-4.82, 4.25, 53.34], [-7.6, 1.41, 53.34], [-2.26, 2.83, 53.09], [-2.25, 5.67, 53.09], [-3.16, 4.25, 52.7], [-1.35, 1.41, 52.7], [-5.35, 4.25, 51.65], [-7.07, 1.41, 51.64], [-6.22, 5.67, 51.17], [-6.2, 2.82, 51.18], [-3.69, 4.26, 50.98], [-0.82, 1.41, 50.98], [-0.83, 4.24, 50.36], [-3.68, 1.41, 50.36], [-7.67, 1.39, 48.39], [-4.77, 4.26, 48.4], [-4.79, 1.4, 47.79], [-7.64, 4.25, 47.79], [-2.26, 5.67, 47.59], [-2.26, 2.82, 47.59], [-3.13, 1.4, 47.12], [-1.39, 4.25, 47.12], [-5.35, 1.4, 46.1], [-7.09, 4.25, 46.1], [-6.22, 2.83, 45.63], [-6.22, 5.67, 45.63], [-3.69, 1.4, 45.43], [-0.84, 4.24, 45.43], [-0.81, 1.41, 44.83], [-3.71, 4.24, 44.83], [-7.67, 4.24, 42.84], [-4.77, 1.42, 42.85], [-4.79, 4.25, 42.24], [-7.64, 1.41, 42.24], [-2.26, 2.82, 42.04], [-2.26, 5.67, 42.04], [-3.13, 4.25, 41.57], [-1.39, 1.4, 41.57], [-5.35, 4.25, 40.55], [-7.09, 1.4, 40.55], [-6.22, 5.67, 40.08], [-6.22, 2.83, 40.08], [-3.69, 4.25, 39.88], [-0.84, 1.4, 39.88], [-0.81, 4.25, 39.28], [-3.71, 1.39, 39.28], [-7.69, 1.41, 37.27], [-4.81, 4.25, 37.28], [-4.82, 1.41, 36.71], [-7.63, 4.26, 36.66], [-2.28, 5.67, 36.55], [-2.27, 2.82, 36.54], [-3.14, 1.41, 36.05], [-1.41, 4.25, 36.05], [-5.34, 1.41, 35.0], [-7.15, 4.26, 34.9], [-6.24, 2.81, 34.48], [-6.24, 0.01, 34.48], [-3.68, 1.41, 34.37], [-0.92, 4.26, 34.36], [-0.86, 1.41, 33.72], [-3.7, 4.26, 33.7]], "relaxed_positions_A": [[-3.95, 4.26, 7.09], [-1.98, 2.86, 6.59], [-1.98, 5.66, 6.6], [-1.98, 1.42, 7.71], [-3.95, 1.42, 8.07], [-1.98, 2.82, 9.43], [-1.98, 0.03, 9.44], [-1.97, 4.27, 10.66], [-3.95, 1.42, 10.67], [-3.95, 4.27, 10.87], [-1.98, 2.84, 12.15], [-1.98, 0.0, 12.15], [0.0, 1.42, 13.43], [0.0, 4.27, 13.6], [-1.98, 1.42, 13.65], [-1.98, 2.89, 14.86], [-1.98, 5.64, 14.86], [0.0, 4.27, 16.21], [-1.98, 4.27, 16.5], [-1.98, 2.91, 17.77], [-1.98, 5.63, 17.77], [0.0, 1.42, 17.94], [-1.98, 4.27, 19.95], [-3.95, 2.78, 20.12], [-3.95, 0.06, 20.12], [-3.95, 1.42, 21.39], [-1.98, 1.42, 21.68], [0.0, 2.8, 23.04], [0.0, 0.05, 23.04], [-3.95, 4.27, 24.25], [-1.98, 1.42, 24.29], [-1.98, 4.27, 24.46], [-3.95, 2.84, 25.74], [-3.95, 0.0, 25.74], [-1.98, 1.43, 27.05], [-1.96, 4.27, 27.21], [-3.96, 1.42, 27.22], [-3.91, 2.87, 28.45], [-3.9, 5.66, 28.46], [-1.97, 4.26, 29.78], [-3.98, 4.26, 30.13], [-0.08, 2.8, 31.33], [-0.09, 0.04, 31.33], [-1.99, 1.42, 30.27], [-7.91, 4.26, 7.09], [-5.93, 2.86, 6.59], [-5.93, 5.66, 6.6], [-5.93, 1.42, 7.71], [-7.91, 1.42, 8.07], [-5.94, 2.82, 9.43], [-5.93, 0.03, 9.44], [-5.93, 4.27, 10.66], [-7.9, 1.42, 10.67], [-7.91, 4.27, 10.87], [-5.93, 2.84, 12.15], [-5.93, 0.0, 12.15], [-3.95, 1.42, 13.43], [-3.95, 4.27, 13.6], [-5.93, 1.42, 13.65], [-5.93, 2.89, 14.86], [-5.93, 5.64, 14.86], [-3.95, 4.27, 16.21], [-5.93, 4.27, 16.5], [-5.93, 2.91, 17.77], [-5.93, 5.63, 17.77], [-3.95, 1.42, 17.94], [-5.93, 4.27, 19.95], [0.0, 2.78, 20.12], [0.0, 0.06, 20.12], [0.0, 1.42, 21.39], [-5.93, 1.42, 21.68], [-3.95, 2.8, 23.04], [-3.95, 0.05, 23.04], [0.0, 4.27, 24.25], [-5.93, 1.42, 24.29], [-5.93, 4.27, 24.46], [0.0, 2.84, 25.74], [0.0, 0.0, 25.74], [-5.93, 1.42, 27.04], [-5.96, 4.27, 27.25], [-7.9, 1.42, 27.25], [-0.04, 2.87, 28.46], [-0.05, 5.66, 28.47], [-5.94, 4.27, 29.84], [0.0, 4.26, 30.23], [-3.87, 2.86, 31.31], [-3.86, 5.67, 31.31], [-5.8, 1.41, 32.02], [-7.85, 4.26, 53.89], [-4.6, 1.41, 53.89], [-4.84, 4.26, 53.34], [-7.62, 1.41, 53.34], [-2.28, 2.84, 53.09], [-2.27, 5.68, 53.09], [-3.18, 4.26, 52.7], [-1.37, 1.42, 52.7], [-5.37, 4.26, 51.65], [-7.09, 1.41, 51.64], [-6.24, 5.67, 51.17], [-6.22, 2.83, 51.17], [-3.71, 4.26, 50.98], [-0.83, 1.42, 50.98], [-0.85, 4.25, 50.36], [-3.7, 1.42, 50.36], [-7.69, 1.4, 48.39], [-4.79, 4.27, 48.4], [-4.81, 1.41, 47.79], [-7.66, 4.26, 47.79], [-2.28, 5.68, 47.59], [-2.28, 2.83, 47.59], [-3.15, 1.41, 47.12], [-1.41, 4.26, 47.12], [-5.36, 1.41, 46.1], [-7.11, 4.26, 46.1], [-6.23, 2.83, 45.63], [-6.24, 5.68, 45.63], [-3.7, 1.41, 45.43], [-0.86, 4.25, 45.43], [-0.83, 1.42, 44.83], [-3.73, 4.24, 44.83], [-7.69, 4.25, 42.84], [-4.79, 1.42, 42.85], [-4.81, 4.25, 42.24], [-7.66, 1.41, 42.24], [-2.28, 2.83, 42.04], [-2.28, 5.68, 42.04], [-3.15, 4.26, 41.57], [-1.41, 1.41, 41.57], [-5.36, 4.26, 40.55], [-7.11, 1.41, 40.55], [-6.23, 5.68, 40.08], [-6.24, 2.83, 40.08], [-3.7, 4.26, 39.88], [-0.86, 1.41, 39.88], [-0.83, 4.26, 39.28], [-3.73, 1.4, 39.28], [-7.7, 1.41, 37.31], [-4.8, 4.25, 37.3], [-4.82, 1.41, 36.71], [-7.63, 4.26, 36.65], [-2.28, 5.68, 36.52], [-2.27, 2.83, 36.51], [-3.15, 1.41, 36.04], [-1.4, 4.26, 36.03], [-5.35, 1.41, 35.02], [-7.14, 4.26, 34.9], [-6.24, 2.81, 34.47], [-6.24, 0.01, 34.47], [-3.7, 1.41, 34.35], [-0.91, 4.26, 34.34], [-0.84, 1.41, 33.79], [-3.72, 4.26, 33.76]], "largest_force_eV_per_A": 0.051}, "notes_on_the_results": {"warnings": ["Alone, the slab of BaSiN₂ has states deep in its gap, as a face that isn't fully reconstructed does. Its bare levels, the dipole and the work may therefore be far from a real surface's, and so may the line-up where the crystals hardly bond.", "The joined cell has rearranged, moving an atom of Sr in Sr₂Ta₂O₇ by 1.3 Å, and another search could end elsewhere."]}, "run_times": ["structure search with the learned potential PET-MAD and D3 (152 atoms): 491 s on 16 vCPUs (AMD EPYC).", "r²SCAN+rVV10 potentials and edges of a bulk crystal in our DFT code, 2 runs (16 to 22 atoms): 5 to 7 s each on 16 vCPUs (AMD EPYC).", "HSE06 band edges of a bulk crystal in our DFT code (22 atoms): 16 s on 60 vCPUs (Intel Xeon).", "HSE06 band edges of a bulk crystal in our DFT code (16 atoms): 11 s on 16 vCPUs (Intel Xeon).", "r²SCAN+rVV10 relaxation of a slab in our DFT code, 3 runs (64 to 152 atoms): 61 to 549 s each on 16 vCPUs (AMD EPYC, Intel Xeon).", "r²SCAN+rVV10 single point of a slab in our DFT code, 3 runs (64 to 152 atoms): 26 to 551 s each on 16 vCPUs (AMD EPYC, Intel Xeon)."]}